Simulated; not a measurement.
{"formula": "Na2B2S7", "space_group": "C2/c", "property": "orbital make-up of the electronic states", "method": {"name": "r²SCAN, with Löwdin's projections of the states", "program": "our DFT code", "known_error": "In our tests on 61 crystals, our DFT code and VASP agreed within 0.05 eV on a centre and 1 point on a share nine times in ten, but another choice of orbitals often changes a share by 10 to 60% of itself, and typically moves a centre by 0.1 eV, or by 0.3 for an early metal's d and 0.7 for a metal's p."}, "notes": ["Our DFT code projects the states on free atoms' orbitals, made orthogonal by Löwdin's method, and our own script averages over energy, so counts and shares are approximate.", "A shell's centre is the mean energy of the middle 80% of its filled states, over all its element's atoms, and its marks are the means around their 10% and 90% points. Its count includes its share of the bonds, so a formally empty shell has one too.", "Energies are from the valence-band top, and states are counted down to −17 eV. A shell may have gaps between its marks, so its centre is a mean and needn't be a level. Weight in a distant band can pull a mark far out, and the centre too.", "The shares of the highest filled and the lowest empty state are means over any states that are degenerate with them. Those within 0.3 eV can differ, since a flatter band nearby can outweigh that state.", "The rest of the states lies in shells that aren't named, such as most elements' outer s, or in no orbital, as between the atoms. Most metals' empty p shells aren't projected on, so their neighbours' counts and shares take in part of that weight.", "The remaining notes are on the crystal's structure and ground state.", "The gap in r²SCAN is typically 20 to 30% too narrow, by our tests."], "structure": {"cell": {"a": 14.122, "b": 6.433, "c": 11.287, "beta": 120.62}, "sites": [["Na", "8f", 0.1052, 0.2292, 0.0352], ["B", "8f", 0.1177, 0.2845, 0.351], ["S", "4e", 0, 0.4774, 0.25], ["S", "8f", 0.0813, 0.0112, 0.2729], ["S", "8f", 0.1296, 0.3097, 0.5262], ["S", "8f", 0.2399, 0.3834, 0.3389]], "relaxed_in": "r²SCAN", "starting_structure": "a guess, made by putting other elements into another crystal's structure, and relaxing or resizing it with learned potentials"}, "values": {"filled_shells": {"B 2p": {"electrons_per_atom": 2.4, "centre_eV": null, "lower_mark_eV": null, "upper_mark_eV": -2.0}, "S 3p": {"electrons_per_atom": 4.4, "centre_eV": -3.04, "lower_mark_eV": -7.3, "upper_mark_eV": -0.5}}, "shares_within_0.3_eV_of_the_valence_band_top_percent": {"S 3p": 94, "B 2p": 2, "the rest": 4}, "shares_within_0.3_eV_of_the_conduction_band_bottom_percent": {"S 3p": 71, "B 2p": 5, "the rest": 24}, "shares_of_the_highest_filled_state_percent": {"S 3p": 94, "B 2p": 1, "the rest": 5}, "shares_of_the_lowest_empty_state_percent": {"S 3p": 67, "B 2p": 6, "the rest": 27}}, "ground_state": {"method": "r²SCAN", "program": "our DFT code", "energy_above_hull_meV_per_atom": 1, "magnetic_order": "none"}, "notes_on_the_results": {"notes": ["Part of B 2p lies far down, among the s bands, which pull its lower mark down to −14.3 eV, and can pull its centre too, which comes out at −6.79 eV, so neither is given as a value."]}, "run_times": {"this_property": ["Our DFT code, r²SCAN single point with density of states (22 atoms, 5×5×5 k-mesh, 10×10×10 k-mesh for the density of states): 58 s on 16 vCPUs (AMD EPYC)."]}}